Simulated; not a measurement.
{"material": "amorphous Si₄₉Al₃₃Y₁₈ oxynitride with 8% N", "family": "silicate, aluminate and oxynitride glasses", "design": {"Al": 33, "Mg": 0, "Sr": 0, "La": 0, "Y": 18, "Sc": 0, "Ta": 0, "Ti": 0, "nitrogen": 8}, "nominal_atomic_percent": {"Si": 18.3, "Al": 12.32, "Y": 6.72, "O": 57.65, "N": 5.01}, "method": "One small cell of this glass, which a learned potential quenched from the melt. r²SCAN in the DFT code relaxed the atoms without spin, in a cell whose volume the potential had set, and HSE06 was run on the result. A gap lies between a cell's highest filled and lowest empty levels at Γ, so tail and defect states count. The formation energy is from the elements' crystals and O₂ and N₂ molecules, with no correction. The quench is many orders of magnitude faster than any real melt's, and the glass has no hydrogen or pores, so a deposited film may be denser or lighter. This composition may crystallise, unmix or lose nitrogen when it is really melted.", "check_against_measurements": "None of these values has been checked against measurements.", "atoms_in_the_cell": {"Al": 9, "N": 4, "O": 45, "Si": 15, "Y": 5}, "shows_crystalline_order": false, "formation_energy_ev_per_atom": -2.946, "r2scan_gap_ev": 3.871, "hse06_gap_ev": 4.81, "relaxation": {"converged": true, "steps": 16, "energy_change_ev": -0.161, "largest_force_left_ev_per_angstrom": 0.026}, "structure_from_the_learned_potential": {"cubic_cell_side_angstrom": 10.097, "positions_angstrom": {"Al": [[1.75, 2.437, 5.189], [1.703, 6.377, 7.933], [9.01, 5.594, 1.59], [5.577, 2.621, 0.291], [0.292, 4.391, 9.282], [4.795, 6.165, 3.809], [9.138, 8.691, 0.684], [2.207, 2.16, 8.566], [1.371, 6.782, 0.999]], "N": [[0.403, 4.871, 4.749], [0.961, 8.201, 7.674], [0.753, 5.324, 2.043], [8.823, 3.13, 6.27]], "O": [[9.059, 7.37, 1.897], [4.773, 9.469, 4.959], [0.362, 1.465, 4.755], [7.463, 9.419, 4.344], [5.743, 4.52, 7.513], [8.095, 8.043, 9.538], [3.799, 2.831, 7.946], [8.62, 0.809, 7.543], [6.724, 1.837, 9.287], [5.508, 7.485, 9.83], [1.962, 0.481, 9.028], [4.737, 4.126, 9.965], [2.221, 9.134, 5.341], [6.751, 3.104, 1.509], [5.674, 0.166, 2.647], [6.301, 1.538, 6.592], [4.034, 9.294, 0.898], [9.97, 7.937, 5.084], [6.383, 9.547, 8.257], [1.817, 3.403, 9.809], [1.181, 2.152, 7.064], [3.196, 6.738, 1.114], [3.039, 5.941, 3.835], [5.112, 4.787, 2.712], [3.289, 1.492, 5.291], [6.573, 3.086, 4.134], [7.705, 5.28, 2.815], [1.103, 5.99, 9.568], [9.33, 3.082, 2.769], [2.77, 3.987, 5.623], [4.25, 1.858, 1.203], [0.257, 5.077, 7.488], [8.87, 0.217, 1.18], [3.054, 8.124, 9.014], [5.796, 7.606, 3.452], [1.909, 3.215, 3.274], [9.668, 2.711, 8.881], [3.287, 5.526, 8.109], [0.859, 8.469, 0.317], [6.544, 7.077, 7.502], [8.915, 4.596, 0.186], [8.05, 5.644, 6.018], [3.088, 0.188, 3.068], [1.969, 6.616, 6.078], [5.525, 5.666, 5.332]], "Si": [[5.938, 9.198, 3.861], [0.487, 4.058, 3.169], [4.011, 7.854, 0.199], [9.438, 4.663, 6.152], [4.221, 0.398, 1.922], [2.092, 5.346, 5.027], [1.642, 9.007, 8.976], [6.486, 5.744, 6.632], [6.974, 0.921, 7.904], [4.293, 4.348, 8.408], [3.295, 10.093, 4.678], [6.59, 4.056, 2.832], [6.679, 8.052, 8.813], [1.141, 8.149, 6.016], [9.612, 2.142, 7.354]], "Y": [[4.954, 2.974, 5.771], [8.301, 7.318, 4.039], [8.681, 2.231, 0.717], [3.018, 4.258, 1.544], [8.407, 1.603, 4.553]]}}, "structure_relaxed_by_dft": {"cubic_cell_side_angstrom": 10.097, "positions_angstrom": {"Al": [[1.743, 2.436, 5.273], [1.683, 6.372, 7.934], [8.989, 5.631, 1.603], [5.594, 2.651, 0.269], [0.264, 4.406, 9.289], [4.803, 6.284, 3.748], [9.139, 8.718, 0.792], [2.201, 2.141, 8.586], [1.373, 6.789, 0.996]], "N": [[0.466, 4.769, 4.772], [0.961, 8.208, 7.678], [0.752, 5.345, 2.028], [8.842, 3.05, 6.248]], "O": [[9.043, 7.391, 1.997], [4.71, 9.446, 4.86], [0.449, 1.433, 4.69], [7.397, 9.399, 4.292], [5.648, 4.516, 7.28], [8.126, 7.993, 9.663], [3.793, 2.799, 7.931], [8.641, 0.774, 7.651], [6.738, 1.803, 9.321], [5.508, 7.459, 9.891], [1.933, 0.477, 9.076], [4.801, 4.153, 9.864], [2.142, 9.088, 5.243], [6.725, 3.115, 1.542], [5.64, 0.309, 2.631], [6.289, 1.404, 6.662], [4.057, 9.337, 0.886], [9.896, 7.9, 5.127], [6.421, 9.473, 8.346], [1.821, 3.417, 9.788], [1.16, 2.13, 7.093], [3.192, 6.773, 1.141], [3.077, 6.003, 3.916], [5.101, 4.826, 2.743], [3.243, 1.434, 5.31], [6.567, 3.127, 4.174], [7.703, 5.279, 2.834], [1.106, 5.989, 9.569], [9.359, 3.094, 2.784], [2.82, 3.96, 5.618], [4.211, 1.909, 1.124], [0.25, 5.033, 7.492], [8.854, 0.246, 1.256], [3.054, 8.124, 9.042], [5.703, 7.715, 3.179], [1.966, 3.263, 3.181], [9.656, 2.727, 8.91], [3.265, 5.507, 8.094], [0.851, 8.47, 0.35], [6.664, 6.958, 7.651], [8.902, 4.626, 0.209], [8.089, 5.579, 6.008], [3.041, 0.256, 3.016], [1.93, 6.588, 6.098], [5.753, 6.118, 5.231]], "Si": [[5.887, 9.238, 3.75], [0.534, 4.066, 3.152], [4.017, 7.873, 0.223], [9.461, 4.595, 6.146], [4.19, 0.467, 1.888], [2.133, 5.326, 5.045], [1.641, 8.998, 8.995], [6.529, 5.777, 6.592], [7.005, 0.84, 7.976], [4.282, 4.333, 8.324], [3.223, 10.066, 4.615], [6.565, 4.08, 2.862], [6.728, 7.985, 8.918], [1.1, 8.116, 6.014], [9.59, 2.119, 7.41]], "Y": [[4.989, 2.76, 5.782], [8.192, 7.302, 4.1], [8.68, 2.261, 0.734], [2.991, 4.248, 1.471], [8.54, 1.59, 4.439]]}}, "run_times": ["a learned potential's quench at 7 K/ps in LAMMPS, 4 melts to a run, 4 runs (399 atoms): 2,717 to 3,785 s each on 4 vCPUs (AMD EPYC, Intel Xeon).", "a learned potential's quench of 6 small cells in LAMMPS (83 atoms): 206 s on 4 vCPUs (AMD EPYC).", "r²SCAN relaxation, 6 runs (78 to 83 atoms): 23 to 108 s each on 16 vCPUs (AMD EPYC, Intel Xeon).", "r²SCAN single point, 6 runs (78 to 83 atoms): 9 to 13 s each on 16 vCPUs (Intel Xeon).", "HSE06 single point, 6 runs (78 to 83 atoms): 24 to 38 s each on 16 vCPUs (Intel Xeon)."]}